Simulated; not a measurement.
{"series": "Adsorption of Ru(dmbd)(CO)3 on metals with adsorbed O", "what_changes": "the metal, with its usual cover of O", "about": "These values are gathered from the members' own records, and the series may have further members that aren't given here. A pair of members is compared in the methods that have both. The methods disagree on it if two put it in opposite orders, each by more than any stated margin, and it's otherwise too close to tell if one is within that margin. Signs are counted likewise. A percentage is null where the mean size is within the margin. Agreement between methods doesn't show that they're right.", "quantities": [{"quantity": "adsorption energy, in eV", "methods_and_checks": ["Plane-wave PAW DFT, with one adsorbate in a periodic slab's cell. A learned potential proposed the poses, r²SCAN+rVV10 relaxed the best, and the other functionals took its lowest structure, which they relaxed again on metals and left as it was elsewhere, so another form may be lower in them. Each value is for the lowest structure found in which the adsorbate stays whole, counted from the clean slab and the free adsorbate, and is negative for binding. A member that reacted in every start, or in effect in its lowest structure, is missing. Reactions weren't searched for and no barrier was calculated, so a member with no remark on a lower product may be only metastable too. Members can also differ in their cell, as each one's coverage shows, and unlike surfaces in their slab's thickness and in how fully they're ended."], "members": [{"member": "Mo(110), with half a layer of O in threefold hollows (2×1)", "note": "0.9 per nm²; C bonded to the surface's Mo at 2.07 Å, with 4 Mo–O bonds of the slab opened; its class is unchecked against measurements", "r²SCAN+rVV10": -2.36, "rev-vdW-DF2": -2.01, "vdW-DF2": -0.49}, {"member": "Ru(0001), with a quarter layer of O in hcp hollows (2×2)", "note": "1.0 per nm²; Ru bonded to the surface's Ru at 2.72 Å; the search also met a lower product of a reaction, at -3.83 eV in r²SCAN+rVV10; its class is unchecked against measurements", "r²SCAN+rVV10": -3.73, "rev-vdW-DF2": -3.2, "vdW-DF2": -0.77}, {"member": "W(110), with half a layer of O in threefold hollows (2×1)", "note": "0.9 per nm²; C bonded to the surface's W at 2.19 Å; the search also met a lower product of a reaction, at -2.00 eV in r²SCAN+rVV10; its class is unchecked against measurements", "r²SCAN+rVV10": -1.82, "rev-vdW-DF2": -1.43, "vdW-DF2": 0.15}], "agreement": {"margin": 0.05, "all methods": {"on_each_member's_sign": {"agree": 2, "disagree": 1}, "on_each_pair's_order": {"agree": 3, "disagree": 0}}, "rev-vdW-DF2 against r²SCAN+rVV10": {"on_each_member's_sign": {"agree": 3, "disagree": 0}, "on_each_pair's_order": {"agree": 3, "disagree": 0}, "mean_difference": 0.423, "mean_absolute_difference_as_percent_of_the_mean_size": 16.1, "mean_absolute_difference_in_changes_between_members_as_percent_of_their_mean_size": 9.4}, "vdW-DF2 against r²SCAN+rVV10": {"on_each_member's_sign": {"agree": 2, "disagree": 1}, "on_each_pair's_order": {"agree": 3, "disagree": 0}, "mean_difference": 2.27, "mean_absolute_difference_as_percent_of_the_mean_size": 86.0, "mean_absolute_difference_in_changes_between_members_as_percent_of_their_mean_size": 57.1}}}]}